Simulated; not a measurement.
{"series": "Paramagnetic pairs with Ti on a site of Zr in monoclinic ZrO₂, at the charge 0", "what_changes": "its partner (a small v is a vacancy)", "about": "These values are gathered from the members' own records, and the series may have further members that aren't given here. A pair of members is compared in the methods that have both. The methods disagree on it if two put it in opposite orders, each by more than any stated margin, and it's otherwise too close to tell if one is within that margin. Signs are counted likewise. A percentage is null where the mean size is within the margin. Agreement between methods doesn't show that they're right.", "quantities": [{"quantity": "the principal hyperfine coupling of ¹⁷O, for the shell and along the axis where it's largest in HSE06, in MHz", "methods_and_checks": ["These are calculated by DFT in VASP, in HSE06, a dielectric-dependent PBE0, r²SCAN and PBEsol, all at HSE06's static structure, with no spin–orbit coupling. Even in the hybrids, a small isotropic part can be off by tens of per cent or more for that reason, as each record's tests on radicals show. Each cell has one k-point. For the same spin density a coupling goes as 1/S. Against measured couplings, HSE06's median error in size was 7% for nuclei other than transition-metal guests' own, which passed our check, and 39% for those, which missed it: d³ and d⁵ ions were too small, and the d⁷ and d⁸ ions of Co, Ni and Cu too large."], "members": [{"member": "F_O, S = 1/2", "note": "on site 2 of O's 2 kinds (3 Zr at a mean 2.09 Å in the crystal); a small coupling of Zr is rough; the PAW file's error in its metal's a is large", "HSE06": 6.77, "DD-PBE0": 6.7, "r²SCAN": 4.95, "PBEsol": 7.5}, {"member": "Ga_Zr, S = 1/2", "note": "a small coupling of Zr is rough; the PAW file's error in its metal's a is large; perhaps not the lowest state", "HSE06": -296.0, "DD-PBE0": -288.0, "r²SCAN": -326.0, "PBEsol": -220.0}, {"member": "La_Zr, S = 1/2", "note": "a small coupling of Zr is rough; perhaps not the lowest state", "HSE06": -267.0, "DD-PBE0": -257.0, "r²SCAN": -284.0, "PBEsol": -203.0}, {"member": "N_O, S = 1/2", "note": "on site 2 of O's 2 kinds (3 Zr at a mean 2.09 Å in the crystal); a small coupling of Zr is rough; the PAW file's error in its metal's a is large; never the lowest charge", "HSE06": -31.6, "DD-PBE0": -31.7, "r²SCAN": -36.5, "PBEsol": -33.2}, {"member": "Sc_Zr, S = 1/2", "note": "a small coupling of Zr is rough; perhaps not the lowest state", "HSE06": -287.0, "DD-PBE0": -276.0, "r²SCAN": -295.0, "PBEsol": -174.0}, {"member": "Y_Zr, S = 1/2", "note": "a small coupling of Zr is rough; perhaps not the lowest state", "HSE06": -276.0, "DD-PBE0": -266.0, "r²SCAN": -292.0, "PBEsol": -195.0}, {"member": "v_O, S = 1", "note": "on site 2 of O's 2 kinds (3 Zr at a mean 2.09 Å in the crystal); a small coupling of Zr is rough; the PAW file's error in its metal's a is large", "HSE06": -6.71, "DD-PBE0": -6.7, "r²SCAN": -6.74, "PBEsol": -6.45}], "agreement": {"margin": 1.0, "all methods": {"on_each_member's_sign": {"agree": 7, "disagree": 0}, "on_each_pair's_order": {"agree": 18, "disagree": 3}}, "DD-PBE0 against HSE06": {"on_each_member's_sign": {"agree": 7, "disagree": 0}, "on_each_pair's_order": {"agree": 21, "disagree": 0}, "mean_difference": 5.55, "mean_absolute_difference_as_percent_of_the_mean_size": 3.3, "mean_absolute_difference_in_changes_between_members_as_percent_of_their_mean_size": 3.7}, "r²SCAN against HSE06": {"on_each_member's_sign": {"agree": 7, "disagree": 0}, "on_each_pair's_order": {"agree": 21, "disagree": 0}, "mean_difference": -11.1, "mean_absolute_difference_as_percent_of_the_mean_size": 6.6, "mean_absolute_difference_in_changes_between_members_as_percent_of_their_mean_size": 7.7}, "PBEsol against HSE06": {"on_each_member's_sign": {"agree": 7, "disagree": 0}, "on_each_pair's_order": {"agree": 18, "disagree": 3}, "mean_difference": 47.6, "mean_absolute_difference_as_percent_of_the_mean_size": 28.7, "mean_absolute_difference_in_changes_between_members_as_percent_of_their_mean_size": 33.9}}}, {"quantity": "the principal hyperfine coupling of ⁹¹Zr, for the shell and along the axis where it's largest in HSE06, in MHz", "methods_and_checks": ["These are calculated by DFT in VASP, in HSE06, a dielectric-dependent PBE0, r²SCAN and PBEsol, all at HSE06's static structure, with no spin–orbit coupling. Even in the hybrids, a small isotropic part can be off by tens of per cent or more for that reason, as each record's tests on radicals show. Each cell has one k-point. For the same spin density a coupling goes as 1/S. Against measured couplings, HSE06's median error in size was 7% for nuclei other than transition-metal guests' own, which passed our check, and 39% for those, which missed it: d³ and d⁵ ions were too small, and the d⁷ and d⁸ ions of Co, Ni and Cu too large."], "members": [{"member": "F_O, S = 1/2", "note": "on site 2 of O's 2 kinds (3 Zr at a mean 2.09 Å in the crystal); a small coupling of Zr is rough; the PAW file's error in its metal's a is large", "HSE06": -5.39, "DD-PBE0": -5.35, "r²SCAN": -4.4, "PBEsol": -6.47}, {"member": "Ga_Zr, S = 1/2", "note": "a small coupling of Zr is rough; the PAW file's error in its metal's a is large; perhaps not the lowest state", "HSE06": 12.3, "DD-PBE0": 11.2, "r²SCAN": 11.6, "PBEsol": 8.48}, {"member": "La_Zr, S = 1/2", "note": "a small coupling of Zr is rough; perhaps not the lowest state", "HSE06": 14.0, "DD-PBE0": 12.7, "r²SCAN": 11.9, "PBEsol": 10.0}, {"member": "N_O, S = 1/2", "note": "on site 2 of O's 2 kinds (3 Zr at a mean 2.09 Å in the crystal); a small coupling of Zr is rough; the PAW file's error in its metal's a is large; never the lowest charge", "HSE06": 12.9, "DD-PBE0": 12.8, "r²SCAN": 13.9, "PBEsol": 10.8}, {"member": "Sc_Zr, S = 1/2", "note": "a small coupling of Zr is rough; perhaps not the lowest state", "HSE06": 11.2, "DD-PBE0": 10.8, "r²SCAN": 10.3, "PBEsol": 8.33}, {"member": "Y_Zr, S = 1/2", "note": "a small coupling of Zr is rough; perhaps not the lowest state", "HSE06": 12.8, "DD-PBE0": 11.7, "r²SCAN": 10.5, "PBEsol": 9.1}, {"member": "v_O, S = 1", "note": "on site 2 of O's 2 kinds (3 Zr at a mean 2.09 Å in the crystal); a small coupling of Zr is rough; the PAW file's error in its metal's a is large", "HSE06": -29.9, "DD-PBE0": -29.4, "r²SCAN": -27.1, "PBEsol": -28.2}], "agreement": {"margin": 1.0, "all methods": {"on_each_member's_sign": {"agree": 7, "disagree": 0}, "on_each_pair's_order": {"agree": 13, "disagree": 1, "too_close_to_tell": 7}}, "DD-PBE0 against HSE06": {"on_each_member's_sign": {"agree": 7, "disagree": 0}, "on_each_pair's_order": {"agree": 14, "disagree": 0, "too_close_to_tell": 7}, "mean_difference": -0.494, "mean_absolute_difference_as_percent_of_the_mean_size": 4.6, "mean_absolute_difference_in_changes_between_members_as_percent_of_their_mean_size": 5.1}, "r²SCAN against HSE06": {"on_each_member's_sign": {"agree": 7, "disagree": 0}, "on_each_pair's_order": {"agree": 15, "disagree": 1, "too_close_to_tell": 5}, "mean_difference": -0.173, "mean_absolute_difference_as_percent_of_the_mean_size": 11.0, "mean_absolute_difference_in_changes_between_members_as_percent_of_their_mean_size": 13.8}, "PBEsol against HSE06": {"on_each_member's_sign": {"agree": 7, "disagree": 0}, "on_each_pair's_order": {"agree": 14, "disagree": 0, "too_close_to_tell": 7}, "mean_difference": -2.27, "mean_absolute_difference_as_percent_of_the_mean_size": 19.6, "mean_absolute_difference_in_changes_between_members_as_percent_of_their_mean_size": 14.2}}}]}